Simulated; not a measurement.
{"formula": "V3Mn8Al", "space_group": "P3m1", "property": "magnetic ground state among collinear orders", "method": {"name": "r²SCAN", "program": "dft", "known_error": "On metals of V to Ni other than oxides and halides in our tests, it told rightly whether a magnet has a net moment or is an antiferromagnet in 82 of 96, made strong magnets' net moments 14% too large on average, and gave moments to 13 of 22 that have no magnetic order. Its competing phases and elements may have used any of our builds. Put on one zero, their energies agreed within 0.13 meV per atom in nine of ten, but about one magnetic run in fifty ended in another state."}, "notes": ["The moments are spins alone, and a site's is that within a sphere whose radius is about 0.4 of its atom's shortest bond.", "A label such as V1 counts that element's sites, in the structure's order.", "Moments that are too large can reverse the polarisation's sign, as they do in iron.", "In our tests r²SCAN made most magnetic metals' net moments too large, a few by over half. A weak moment can be several times too large, and even a large one may not be real."], "caution": "Some of these results are doubtful; see the notes after them.", "values": {"magnetic_order": "ferrimagnetic", "kind_of_order_is_decided_in_this_method": true, "net_moment_μB_per_formula_unit": 2.68, "magnetisation_T": 0.2, "site_moments_μB": {"V1": -2.01, "V2": -1.84, "V3": -1.81, "Mn1": -2.75, "Mn2": -2.82, "Mn3": 2.42, "Mn4": 2.43, "Al": -0.04}, "spin_polarisation_at_fermi_level_percent": -38, "list_of_orders": [{"order": "the ground state's order (spins opposed in all of the Mn1–Mn3 pairs at 2.38 Å, all of the Mn2–Mn3 pairs at 2.40 Å and all of the Mn2–Mn4 pairs at 2.41 Å)", "energy_meV_per_magnetic_atom": 0}, {"order": "spins opposed in all of the Mn1–Mn3 pairs at 2.38 Å, none of the Mn2–Mn3 pairs at 2.40 Å and all of the Mn2–Mn4 pairs at 2.41 Å (0.7 to 1.4 μB on V)", "energy_meV_per_magnetic_atom": 100}, {"order": "spins opposed in none of the Mn1–Mn3 pairs at 2.38 Å, none of the Mn2–Mn3 pairs at 2.40 Å and all of the Mn2–Mn4 pairs at 2.41 Å (1.4 μB on V)", "energy_meV_per_magnetic_atom": 117}]}, "structure": {"cell": {"a": 4.902, "c": 7.6}, "sites": [["V", "1a", 0, 0, 0], ["V", "1a", 0, 0, 0.386], ["V", "1b", "1/3", "2/3", 0.5101], ["Mn", "1c", "2/3", "1/3", 0.4357], ["Mn", "1c", "2/3", "1/3", 0.9396], ["Mn", "3d", 0.4933, 0.5067, 0.1897], ["Mn", "3d", 0.8388, 0.1612, 0.688], ["Al", "1b", "1/3", "2/3", 0.8774]], "relaxed_in": "r²SCAN", "starting_structure": "a guess, made by putting other elements into another crystal's structure, and relaxing or resizing it with learned potentials"}, "ground_state": {"method": "r²SCAN", "program": "dft", "energy_above_hull_meV_per_atom": 242}, "notes_on_the_results": {"notes": ["By their coarse meshes of k-points, the list's energies can be several meV off.", "The polarisation is averaged over about 0.1 eV, and is negative since it favours the minority spin.", "Spins are parallel out to 2.35 Å, and opposed in all of the Mn1–Mn3 pairs at 2.38 Å and in all of the Mn2–Mn3 pairs at 2.40 Å.", "This is the lowest state found from 73 collinear starts. The list's distances and energies, per V or Mn atom, are from rougher runs with fewer k-points, on one structure close to the final one. With the two compared states relaxed and with the full k-points, this state lies 82 meV per V or Mn atom below the state that parallel spins led to. Some spins of a parallel start turned over by themselves, so there is no relaxed parallel state to compare with. The list leaves out further states, from +123 up."]}}